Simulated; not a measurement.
{"formula": "RaLaF5", "space_group": "C2/c", "property": "orbital make-up of the electronic states", "method": {"name": "r²SCAN, with Löwdin's projections of the states", "program": "our DFT code", "known_error": "In our tests on 61 crystals, our DFT code and VASP agreed within 0.05 eV on a centre and 1 point on a share nine times in ten, but another choice of orbitals often changes a share by 10 to 60% of itself, and typically moves a centre by 0.1 eV, or by 0.3 for an early metal's d and 0.7 for a metal's p."}, "notes": ["Our DFT code projects the states on free atoms' orbitals, made orthogonal by Löwdin's method, and our own script averages over energy, so counts and shares are approximate.", "A shell's centre is the mean energy of the middle 80% of its filled states, over all its element's atoms, and its marks are the means around their 10% and 90% points. Its count includes its share of the bonds, so a formally empty shell has one too.", "What a shell has below the lowest energy that is counted, as in the 2s bands of N, O and F, is left out, so its count can be short.", "Energies are from the valence-band top, and states are counted down to −12 eV. A shell may have gaps between its marks, so its centre is a mean and needn't be a level. Weight in a distant band can pull a mark far out, and the centre too.", "The shares of the highest filled and the lowest empty state are means over any states that are degenerate with them. Those within 0.3 eV can differ, since a flatter band nearby can outweigh that state.", "The rest of the states lies in shells that aren't named, such as most elements' outer s, or in no orbital, as between the atoms. Most metals' empty p shells aren't projected on, so their neighbours' counts and shares take in part of that weight.", "The empty d shell of Ra is projected on for the shares, and not for the counts.", "The d shells of Ra and La are wide enough to take in part of the neighbours' states, so their weight in the filled states can be too high.", "The f shell of La is empty in the free atom, so its count is mixed in from other states, and its weight in the filled states depends much on the projection.", "r²SCAN puts the empty f levels of La too low, so their share of the lowest empty states can be too high.", "The values leave out spin–orbit coupling.", "The remaining notes are on the crystal's structure and ground state.", "Nearly all the compounds of Ra from which the hull is built are copies of like elements' compounds, so a missing competing phase is likelier than usual.", "The gap of a halide in r²SCAN is typically 25 to 35% too narrow, by our tests.", "With spin–orbit coupling a gap in r²SCAN is usually too narrow, so it needn't be nearer the real one than the gap without."], "values": {"filled_shells": {"La 5d": {"electrons_per_atom": 0.9, "centre_eV": -1.67, "lower_mark_eV": -2.5, "upper_mark_eV": -0.9}, "La 4f": {"electrons_per_atom": 0.2, "centre_eV": -0.91, "lower_mark_eV": -1.6, "upper_mark_eV": -0.3}, "F 2p": {"electrons_per_atom": 5.7, "centre_eV": -0.9, "lower_mark_eV": -1.9, "upper_mark_eV": -0.2}}, "shares_within_0.3_eV_of_the_valence_band_top_percent": {"F 2p": 95, "the rest": 4}, "shares_within_0.3_eV_of_the_conduction_band_bottom_percent": {"La 4f": 97, "La 5d": 1, "F 2p": 1}, "shares_of_the_highest_filled_state_percent": {"F 2p": 95, "the rest": 5}, "shares_of_the_lowest_empty_state_percent": {"La 4f": 97, "La 5d": 1, "the rest": 1}}, "structure": {"cell": {"a": 4.602, "b": 17.012, "c": 6.199, "beta": 92.52}, "sites": [["Ra", "4e", 0, 0.1755, 0.25], ["La", "4e", 0, 0.4252, 0.25], ["F", "4e", 0, 0.8773, 0.25], ["F", "8f", 0.0105, 0.3132, 0.0063], ["F", "8f", 0.2286, 0.4622, 0.5974]], "relaxed_in": "r²SCAN", "starting_structure": "a guess, made by putting other elements into another crystal's structure, with its cell estimated from like compounds, by learned potentials and a fit to DFT's volumes"}, "ground_state": {"method": "r²SCAN", "program": "our DFT code", "energy_above_hull_meV_per_atom": 4, "magnetic_order": "none"}, "run_times": {"this_property": ["Our DFT code, r²SCAN single point with density of states, 2 runs (14 atoms, 144 k-points, 1,521-point k-mesh for the density of states): 39 to 48 s each on 16 vCPUs (AMD EPYC).", "Of these, the runs added for the analysis of the shells (methods run: r²SCAN) used 13 vCPU-minutes.", "Of these, the runs added for the analysis of the band edges (methods run: r²SCAN) used 10 vCPU-minutes.", "A calculation may also rest on runs that weren't added for it."]}}